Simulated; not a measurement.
{"property": "ideal tensile strength", "host": "CdSe", "host_structure": "wurtzite", "load": "tension along [1 0 -1 0]", "series": ["Ideal strengths of wurtzite CdSe", "The ideal strength of wurtzite crystals in tension along [1 0 -1 0]"], "definition": "The crystal is stretched along [1 0 -1 0], which is z, with its atoms and the other five stresses relaxed. The x axis is along [-1 2 -1 0]. The ideal strength is the first peak of the true stress against the engineering strain, along a path that keeps the cell's periodicity and the symmetry that the load leaves. It is an upper bound for a crystal with no defects, and real ones usually fail far below it.", "method": "r²SCAN, PBEsol and RPBE each relaxed the crystal and followed its own path, in VASP 6.6.1 (a patched build), in a cell of 4 atoms with 1,152 k-points and Gaussian smearing of 0.1 eV. All values are from plane waves to 600 eV and the PAW datasets Cd_GW and Se_GW. Stresses were corrected for the basis's Pulay stress. An optimiser of ours relaxed whatever the load's symmetry leaves free, until what was left should change the stress by about 1% or 0.02 GPa, though a point, even the peak, can be some 6% high where the crystal is about to give way. The highest point was then nudged, within that symmetry, and relaxed again more tightly. A fall of under 2% or 0.03 GPa isn't counted as a peak. The peak is the highest calculated point, so its strain can be off by half a step, and its stress can be about 2% low. HSE06 is a single point at r²SCAN's peak, on 81 k-points. Its stress is the slope of its energy along that path, with r²SCAN's change to the finer mesh added, so it only estimates its own peak. The runs had no spin. r²SCAN's path was tested near its highest stress, and further back if it was unstable there. The test took the phonons by finite displacements (Phonopy), at the 8 wavevectors of a supercell of 32 atoms with 24 k-points, and long waves in every direction from the elastic constants under that stress. It misses instabilities at other wavevectors, and any that has healed by that strain. Wavevectors are in the conventional cell's reciprocal vectors. Gaps are those on the k-mesh. There is no spin–orbit coupling, zero-point motion or temperature.", "known_errors": "On the cases calculated so far, the main method missed its check against published measurements, most of them taken from abstracts or at second hand: the limit in tension should be at least the strength of the best whiskers, nanowires and sheets, and was 2.4 times that at the median of 31 axes. But it was over 10% below in 5, mostly fcc metals along [1 1 0], whose measurements are themselves doubtful. Over all, the order was right in 84% of the pairs whose measurements differ by over 30%. In a sample of cases, a finer k-mesh with less smearing moved most peaks by under 1%, but several metals' by up to 7%. Where a curve pauses, the mesh can also decide whether that pause counts as the first peak, and so change the value severalfold. Single points in a second code, our DFT code, on the same structures gave most peak stresses within 2%, and all over 1 GPa within 6%. Where PBEsol's peak was estimated in the same way as HSE06's, as a test, it missed that functional's own by 1% at the median, but by over 10% in a few cases.", "peak_stress_GPa": {"r2SCAN": 7.52, "PBEsol": 7.6, "RPBE": 4.78, "HSE06": 7.32}, "agreement": "The methods span 2.82 GPa, or 41% of their mean size.", "strain_at_the_peak_percent": {"r2SCAN": 19.3, "PBEsol": 20.0, "RPBE": 14.4}, "how_the_path_ends": {"r2SCAN, PBEsol and RPBE": "The stress passes through a smooth peak."}, "earlier_instability": "In r²SCAN no tested phonon or long wave is clearly unstable at a strain of 17.5%, where the stress is 97% of its highest.", "peak_stress_over_modulus_under_this_load_r2SCAN": 0.178, "unstrained_crystal": {"space_group": "P6_3mc (186)", "conventional_cell_to_which_the_indices_refer": {"r2SCAN": {"a_ang": 4.337, "c_ang": 7.075, "gamma": 120.0}, "PBEsol": {"a_ang": 4.302, "c_ang": 7.023, "gamma": 120.0}, "RPBE": {"a_ang": 4.446, "c_ang": 7.255, "gamma": 120.0}}, "modulus_under_this_load_from_the_elastic_constants_r2SCAN_GPa": 42, "the_same_from_a_parabola_through_the_path's_first_three_points_r2SCAN_GPa": 42, "structure_r2SCAN": {"cell_ang": [[-2.169, 0.0, 3.756], [4.337, 0.0, 0.0], [0.0, 7.075, 0.0]], "atoms_ang": ["Cd 2.169 0.004 1.252", "Cd 0.000 3.541 2.504", "Se 2.169 2.663 1.252", "Se 0.000 6.201 2.504"]}}, "path_r2SCAN": {"columns": ["strain_percent", "stress_GPa", "energy_meV_per_atom", "volume_change_percent", "strain_along_x_percent", "strain_along_y_percent", "the_Cd–Se_bond_that_stretches_most_ang", "gap_eV"], "rows": ["0.0 | 0.0 | 0.0 | 0.0 | 0.0 | 0.0 | 2.654 | 1.09", "1.0 | 0.43 | 0.4 | 0.3 | -0.5 | -0.2 | 2.659 | 1.07", "2.5 | 1.1 | 2.4 | 0.7 | -1.2 | -0.6 | 2.669 | 1.02", "5.0 | 2.25 | 9.8 | 1.3 | -2.2 | -1.4 | 2.687 | 0.95", "7.5 | 3.43 | 22.0 | 1.8 | -3.1 | -2.2 | 2.71 | 0.86", "10.0 | 4.59 | 38.9 | 2.4 | -3.9 | -3.1 | 2.737 | 0.76", "12.5 | 5.66 | 60.2 | 3.0 | -4.5 | -4.1 | 2.772 | 0.66", "15.0 | 6.6 | 85.3 | 3.5 | -5.0 | -5.2 | 2.816 | 0.58", "17.5 | 7.32 | 113.4 | 4.2 | -5.4 | -6.3 | 2.869 | 0.52", "19.3 | 7.52 | 134.4 | 5.1 | -5.4 | -6.9 | 2.939 | 0.52", "20.0 | 7.51 | 143.0 | 5.5 | -5.4 | -7.1 | 2.971 | 0.53", "20.6 | 7.44 | 150.3 | 5.8 | -5.4 | -7.3 | 3.0 | 0.55", "21.2 | 7.08 | 157.5 | 6.8 | -5.2 | -7.1 | 3.062 | 0.61", "22.5 | 2.73 | 166.7 | 11.4 | -3.9 | -5.3 | 3.587 | 1.2"]}, "tests_of_stability_r2SCAN": {"columns": ["strain_percent", "lowest_phonon", "stiffness_of_the_softest_long_wave_GPa"], "rows": ["17.5 | 0.82 THz at q = (0, 0, 0.5) | 2.9"]}, "path_PBEsol_strain_percent_and_stress_GPa": "0.0 0.0; 1.0 0.43; 2.5 1.1; 5.0 2.26; 7.5 3.44; 10.0 4.6; 12.5 5.66; 15.0 6.61; 17.5 7.32; 20.0 7.6; 21.2 7.38; 22.5 2.69", "path_RPBE_strain_percent_and_stress_GPa": "0.0 0.0; 1.0 0.4; 2.5 1.02; 5.0 2.05; 7.5 3.03; 10.0 3.9; 12.5 4.59; 13.8 4.75; 14.4 4.78; 15.0 4.75; 15.6 4.62; 16.2 4.19; 17.5 2.01", "at_the_highest_stress_r2SCAN": {"space_group": "Cmc2_1 (36)", "stresses_xx_yy_zz_yz_xz_xy_GPa_tension_positive": [0.02, 0.0, 7.52, 0.0, 0.0, 0.0], "bonds_in_the_cell_with_their_lengths_unstrained_and_here_ang": ["2 Cd–Se: 2.65 to 2.94", "4 Cd–Se: 2.65 to 2.70", "2 Cd–Se: 2.66 to 2.65"], "structure": {"cell_ang": [[-2.052, 0.0, 4.48], [4.104, 0.0, 0.0], [0.0, 6.587, 0.0]], "atoms_ang": ["Cd 2.052 -0.069 1.613", "Cd 0.000 3.224 2.868", "Se 2.052 2.553 1.248", "Se 0.000 5.846 3.232"]}}, "gaps_there_on_HSE06's_mesh_eV": {"HSE06": 0.9, "r2SCAN": 0.52}, "run_times": ["r²SCAN relaxation of the crystal, in VASP (4 atoms): 468 s on 16 vCPUs (AMD EPYC).", "r²SCAN relaxations along the path, in VASP, 2 runs (4 atoms): 768 to 1,491 s each on 16 vCPUs (AMD EPYC).", "HSE06 single point at the peak, in VASP (4 atoms): 448 s on 32 vCPUs (AMD EPYC).", "r²SCAN single point at the peak, in VASP (4 atoms): 30 s on 16 vCPUs (AMD EPYC).", "r²SCAN phonons and stiffness of the unstrained crystal, in VASP (32 atoms): 1,950 s on 32 vCPUs (Intel Xeon).", "r²SCAN phonons and stiffness of the strained crystal, in VASP (32 atoms): 2,708 s on 32 vCPUs (Intel Xeon).", "PBEsol relaxation of the crystal, in VASP (4 atoms): 49 s on 16 vCPUs (AMD EPYC).", "PBEsol relaxations along the path, in VASP (4 atoms): 888 s on 16 vCPUs (AMD EPYC).", "RPBE relaxation of the crystal, in VASP (4 atoms): 102 s on 16 vCPUs (Intel Xeon).", "RPBE relaxations along the path, in VASP (4 atoms): 827 s on 16 vCPUs (Intel Xeon)."]}